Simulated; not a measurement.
{"formula": "Ba4SrIr3O12", "space_group": "C2/m", "property": "altermagnetism and spin splitting", "method": {"name": "r²SCAN", "program": "dft", "known_error": "Its classing of a given order agreed with a second analysis for all 137 antiferromagnets in our tests, so it is as sure as the calculated order and structure."}, "notes": ["These values belong to the calculated collinear order, which may well not be the real one, and another order would have others.", "The values leave out spin–orbit coupling.", "The remaining notes are on the crystal's structure and ground state.", "Without a U, r²SCAN can turn an insulating oxide or halide with moments into a metal.", "The magnetic orders were compared without spin–orbit coupling, which is strong on Ir, and can change which is lowest.", "r²SCAN can give a metal moments that are too large, or that the real one lacks, and can choose the wrong order."], "structure": {"cell": {"a": 10.307, "b": 5.952, "c": 10.828, "beta": 112.51}, "sites": [["Ba", "4i", 0.1288, 0, 0.3869], ["Ba", "4i", 0.2741, 0, 0.8498], ["Sr", "2a", 0, 0, 0], ["Ir", "2d", 0, 0.5, 0.5], ["Ir", "4i", 0.4344, 0, 0.2467], ["O", "4i", 0.2525, 0, 0.1097], ["O", "4i", 0.373, 0, 0.603], ["O", "8j", 0.0049, 0.267, 0.841], ["O", "8j", 0.1147, 0.2682, 0.6364]], "relaxed_in": "r²SCAN", "starting_structure": "a guess, made by putting other elements into another crystal's structure, and relaxing or resizing it with learned potentials"}, "values": {"is_altermagnet": false, "largest_spin_moment_within_a_sphere_μB": 0.68}, "ground_state": {"method": "r²SCAN", "program": "dft", "energy_above_hull_meV_per_atom": 5, "magnetic_order": "antiferromagnetic"}, "notes_on_the_results": {"notes": ["In the calculated order, spins are opposed in all of the Ir2–Ir2 pairs at 5.12 Å and in 2/3 at 5.95 Å. An element's sites are numbered as they come in the structure. The real crystal's pattern can be another.", "It isn't an altermagnet, since a translation takes one spin's atoms to the other's, which makes the two spins' bands the same at every k-point. None of the orders that were searched is one.", "The remaining notes are on the crystal's structure and ground state.", "The ground state's Fermi level lies about 0.3 eV below a gap of about 0.3 eV, with 6 holes between them for every 40 atoms.", "Spin–orbit coupling takes the ground state's density of states at the Fermi level from 0.34 to 0.45 per eV per atom."]}}